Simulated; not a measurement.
{"formula": "Mg3Ni2In", "space_group": "Fd-3m", "property": "orbital make-up of the electronic states", "method": {"name": "r²SCAN, with Löwdin's projections of the states", "program": "our DFT code", "known_error": "In our tests on 61 crystals, our DFT code and VASP agreed within 0.05 eV on a centre and 1 point on a share nine times in ten, but another choice of orbitals often changes a share by 10 to 60% of itself, and typically moves a centre by 0.1 eV, or by 0.3 for an early metal's d and 0.7 for a metal's p."}, "notes": ["Our DFT code projects the states on free atoms' orbitals, made orthogonal by Löwdin's method, and our own script averages over energy, so counts and shares are approximate.", "A shell's centre is the mean energy of the middle 80% of its filled states, over all its element's atoms, and its marks are the means around their 10% and 90% points. Its count includes its share of the bonds, so a formally empty shell has one too.", "Energies are from the Fermi level, and states are counted down to −12 eV, or −17 for In 5s and In 5p. A shell may have gaps between its marks, so its centre is a mean and needn't be a level. Weight in a distant band can pull a mark far out, and the centre too.", "Densities of states are of both spins, and are converged to about 5%, except beside narrow peaks and in dips. Those at the Fermi level are averaged over about 0.1 eV, so beside a steep edge they take in its tail.", "The rest of the states lies in shells that aren't named, such as most elements' outer s, or in no orbital, as between the atoms. Most metals' empty p shells aren't projected on, so their neighbours' counts and shares take in part of that weight.", "These states are calculated without spin–orbit coupling, which would split In 5p."], "structure": {"origin_choice": 2, "cell": {"a": 11.78}, "sites": [["Mg", "48f", 0.4333, 0.125, 0.125], ["Ni", "32e", 0.2106, 0.2106, 0.2106], ["In", "16c", 0, 0, 0]], "relaxed_in": "r²SCAN", "starting_structure": "a guess, made by putting other elements into another crystal's structure, and relaxing or resizing it with learned potentials"}, "values": {"filled_shells": {"Ni 3d": {"electrons_per_atom": 9.0, "centre_eV": -1.54, "lower_mark_eV": -2.6, "upper_mark_eV": -0.8}, "In 5s": {"electrons_per_atom": 1.5, "centre_eV": -6.26, "lower_mark_eV": -8.5, "upper_mark_eV": -1.9}, "In 5p": {"electrons_per_atom": 3.0, "centre_eV": -3.31, "lower_mark_eV": -5.8, "upper_mark_eV": -0.7}}, "states_at_the_fermi_level_per_eV_per_atom": 0.47, "mean_states_per_eV_per_atom_in_ranges_from_the_fermi_level": {"−1.5 to 0 eV": 1.33, "−0.3 to 0 eV": 0.54, "0 to 0.3 eV": 0.38, "0 to 1.5 eV": 0.31}, "shares_at_the_fermi_level_percent": {"Ni 3d": 44, "In 5p": 18, "In 5s": 3, "the rest": 35}, "states_at_the_fermi_level_per_eV_per_atom_of_its_element": {"Ni 3d": 0.62, "In 5s": 0.083, "In 5p": 0.52}}, "ground_state": {"method": "r²SCAN", "program": "our DFT code", "energy_above_hull_meV_per_atom": 3, "magnetic_order": "none"}, "notes_on_the_results": {"notes": ["Within 1.5 eV of the Fermi level the density of states, per eV and atom and averaged over about 0.1 eV, is highest (2.92) at −1.45 eV. It stays above half of that from −1.93 to −0.98 eV, which reaches beyond those 1.5 eV. Within 1.5 eV of the Fermi level it is lowest (0.20) at +1.05 eV."]}, "run_times": {"this_property": ["Our DFT code, r²SCAN single point with density of states (24 atoms, 5×5×5 k-mesh, 10×10×10 k-mesh for the density of states): 42 s on 16 vCPUs (Intel Xeon)."]}}